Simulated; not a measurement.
{"formula": "CuAu2F12", "space_group": "C2/c", "property": "band gap", "method": {"name": "HSE06, without phonons or spin–orbit coupling, but for the values that name the coupling", "program": "dft", "known_error": "In our tests on 44 magnetic insulators of 3d metals, HSE06 missed the measured gap, mostly an edge of absorption, by 0.7 eV on average, and was usually too wide."}, "notes": ["Excitations within a partly filled d shell can absorb light far below this gap.", "That is with the moments along c, and is only an estimate, since a magnet's band edges may be other states in the two methods.", "Coordinates of k are in the reciprocal axes of the conventional cell.", "The remaining notes are on the crystal's structure and ground state.", "r²SCAN can choose the wrong magnetic order, or give one to a crystal that really has none."], "caution": "The crystal's structure or ground state is in some doubt; see the notes after the results.", "values": {"band_gap_eV": 3.18, "gap_type": "direct", "valence_top_at": "zone-boundary point k = (1, 0, 0)", "conduction_bottom_at": "zone-boundary point k = (1, 0, 0)", "least_direct_gap_eV": 3.18, "band_gap_with_spin_orbit_eV": 3.2, "sizes_of_the_largest_moments_within_atomic_spheres_μB": {"Cu": 0.84}}, "structure": {"cell": {"a": 10.292, "b": 8.379, "c": 9.807, "beta": 114.7}, "sites": [["Cu", "4e", 0, 0.177, 0.25], ["Au", "8f", 0.2496, -0.0015, 0.6262], ["F", "8f", 0.1289, 0.1576, 0.4859], ["F", "8f", 0.122, -0.0074, 0.7304], ["F", "8f", 0.1333, 0.3432, 0.7385], ["F", "8f", 0.1287, 0.3356, 0.2359], ["F", "8f", 0.1337, 0.1594, 0.9964], ["F", "8f", 0.1291, 0.4947, 0.4734]], "relaxed_in": "r²SCAN", "starting_structure": "a guess, made by putting other elements into another crystal's structure, and relaxing or resizing it with learned potentials"}, "ground_state": {"method": "r²SCAN", "program": "dft", "energy_above_hull_meV_per_atom": 0, "band_gap_eV": 0.72, "band_gap_with_spin_orbit_eV": 0.74, "magnetic_order": "ferromagnetic", "kind_of_order_is_decided_in_this_method": false}, "notes_on_the_results": {"notes": ["Both edges belong to the minority spin.", "The valence bands are as high at a point near k = (0.3, 0, 0.3), to within 0.01 eV.", "The gap with spin–orbit coupling is HSE06's, plus the 0.02 eV that the coupling adds to the gap in r²SCAN on this structure.", "The remaining notes are on the crystal's structure and ground state.", "The magnetic order is undecided, since the lowest states are too close to rank with confidence.", "The gap depends on the order: in r²SCAN and on the same k-points, another state, with opposed spins and no net moment, has a gap that is 0.09 eV wider."]}, "run_times": {"this_property": ["HSE06 single point with band energies (30 atoms, 30 k-points, bands at 7 k-points, spin-polarised): 1.9 min on 16 vCPUs (AMD EPYC)."]}}